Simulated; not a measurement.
{"formula": "LaUBe26", "space_group": "F432", "property": "plasma frequency and Fermi velocity", "method": {"name": "r²SCAN", "program": "The DFT code and BoltzTraP2 26.3.1", "known_error": "In our tests on 28 metals, its plasma frequencies missed the measured ones by 13% in the median and were mostly too high, most of all in the magnets Fe and FeSn, at 1.7 and 2.6 times the measured."}, "notes": ["BoltzTraP2 interpolated the bands from 455 irreducible k-points. The sums over the Fermi surface are at 300 K, without spin–orbit coupling. The plasma frequency is Drude's, unscreened. All electrons are taken to have one mean free path λ, which isn't calculated. Correlations that make electrons heavier are left out.", "In reality an actinide's 5f bands are much changed by spin–orbit coupling and by correlation, which are left out, so these figures are only a rough guide wherever those bands reach the Fermi level.", "These are the figures of the magnetic order that is given, and can change much with that order.", "The remaining notes are on the crystal's structure and ground state.", "A partly filled 5f shell has several states in r²SCAN, and a calculation can end in one that is up to 0.1 eV per atom above the lowest, with another gap and another ranking of the magnetic orders. In our tests, r²SCAN's volumes for metals with moments on uranium ran from 4% too small to 7% too large.", "DFT can miss strong correlation in the 5f bands of uranium, so the real states at the Fermi level may be quite different.", "r²SCAN can give a metal moments that are too large, or that the real one lacks, and can choose the wrong order."], "caution": "The crystal's structure or ground state is in some doubt; see the notes after the results.", "values": {"plasma_frequency_eV": 3.14, "rms_fermi_velocity_1e5_m_per_s": 4.42, "resistivity_times_mean_free_path_1e-16_ohm_m2": 24.4, "spin_polarisation_of_current_percent": -41}, "structure": {"cell": {"a": 10.315}, "sites": [["La", "4a", 0, 0, 0], ["U", "4b", 0.5, 0.5, 0.5], ["Be", "8c", 0.25, 0.25, 0.25], ["Be", "96j", 0.0742, 0.1367, 0.7476]], "relaxed_in": "r²SCAN", "starting_structure": "a guess, made by putting other elements into another crystal's structure, and relaxing or resizing it with learned potentials"}, "ground_state": {"method": "r²SCAN", "program": "dft", "energy_above_hull_meV_per_atom": 0, "magnetic_order": "ferromagnetic"}, "notes_on_the_results": {"notes": ["The mean plasma frequency is 1.70 eV for the majority spin and 2.64 eV for the minority spin, which add in squares. In these sums the two spins have 0.09 and 0.10 states per eV and atom, with root-mean-square velocities of 3.42 and 5.20 × 10⁵ m/s. With one relaxation time, the current's spin polarisation is 41%, in favour of the minority spin.", "The remaining notes are on the crystal's structure and ground state.", "The ground state's moments on uranium are the spins alone, without the orbital moments that spin–orbit coupling brings. The real moments on uranium, and their order, may be quite different, and in many such metals they vanish."]}, "run_times": {"this_property": ["r²SCAN single point with band energies, 9 runs (28 atoms, 8×8×8 k-mesh, spin-polarised): from 9 s (bands at 20 k-points) to 43 s (bands at 320 k-points) on 16 vCPUs (AMD EPYC), summing to 3.7 min.", "BoltzTraP2, band interpolation and Boltzmann transport, 5 runs (28 atoms, 15 bands): from 9 s (20 irreducible k-points) to 14 s (455 irreducible k-points) on 4 vCPUs (AMD EPYC), summing to 55 s.", "Together these used 62 vCPU-minutes."]}}